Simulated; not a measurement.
{"series": "Wet etching by HF with H₃O⁺, with 3 further water molecules: SiH–SiH₃, with SiH₃ or OSiH₃ on the centre", "what_changes": "the number of OSiH₃ groups on the centre", "about": "These values are gathered from the members' own records, and the series may have further members that aren't given here. A pair of members is compared in the methods that have both. The methods disagree on it if two put it in opposite orders, each by more than any stated margin, and it's otherwise too close to tell if one is within that margin. Signs are counted likewise. A percentage is null where the mean size is within the margin. Agreement between methods doesn't show that they're right.", "quantities": [{"quantity": "the free-energy barrier at 25 °C, in kJ/mol, as the largest rise from the separate reactants, their complex or an intermediate", "methods_and_checks": ["Each cluster is a free molecule, whose name gives the bond that breaks after a dash, or as atoms 1 and 2 of its SMILES, and one step's rate isn't a film's etch rate. The functionals' values are def2-TZVPD single points by PySCF 2.15.1, in SMD water unless another continuum is named, on B3LYP-D4's structures, which a learned potential proposed, and with B3LYP-D4's vibrations. Any CCSD(T) is Psi4 1.11's DLPNO, with MP2's correction to the basis limit and ωB97M-V's solvation. The separate reactants are the cluster alone, and the etchant with its waters, each at 1 mol/L but for water, which is pure. Every method's barrier is along the path whose top is the lowest found by ωB97M-V, though it may start from a minimum beside that path, and every method's highest free energy is on that same path, which needn't be the lowest by the other methods. These calculations missed their check against measurements. ωB97M-V's barriers are 13 kJ/mol (17%) off on average for molecules in water, and order 49 of 53 clearly different pairs rightly, but its differences are about as far off as the measured ones are large. Against films' etch rates it's 27 kJ/mol (30%) off for Si, Ge and their compounds, and 44 (54%) too low for metals' oxides. It orders only 24 of 35 clear pairs of films rightly, and wrongly makes nitride faster than silica in dilute HF, and Ge slower than Si in H₂O₂.", "The etchant's parts start together, and the cost of bringing them together from a dilute bath is left out."], "members": [{"member": "SiH(SiH₃)₂–SiH₃", "note": "Associative. Its zero leaves out the coming together of HF and H₃O⁺ from a dilute bath, whose free energy is +21 kJ/mol by ωB97M-V at 1 mol/L, from three waters round each.", "ωB97M-V": 145.8, "PBE0-D3(BJ)": 154.3, "r²SCAN-D4": 152.4, "LC-ωPBE-D3(BJ)": 162.4, "ωB97M-V in C-PCM": 174.1}, {"member": "SiH(OSiH₃)(SiH₃)–SiH₃", "note": "Direct. Its zero leaves out the coming together of HF and H₃O⁺ from a dilute bath, whose free energy is +21 kJ/mol by ωB97M-V at 1 mol/L, from three waters round each.", "ωB97M-V": 126.7, "PBE0-D3(BJ)": 129.8, "r²SCAN-D4": 127.7, "LC-ωPBE-D3(BJ)": 140.7, "ωB97M-V in C-PCM": 158.1}, {"member": "SiH(OSiH₃)₂–SiH₃", "note": "Associative. Its zero leaves out the coming together of HF and H₃O⁺ from a dilute bath, whose free energy is +21 kJ/mol by ωB97M-V at 1 mol/L, from three waters round each.", "ωB97M-V": 116.1, "PBE0-D3(BJ)": 125.0, "r²SCAN-D4": 125.6, "LC-ωPBE-D3(BJ)": 134.1, "ωB97M-V in C-PCM": 146.0}], "agreement": {"margin": 4.0, "all methods": {"on_each_member's_sign": {"agree": 3, "disagree": 0}, "on_each_pair's_order": {"agree": 2, "disagree": 0, "too_close_to_tell": 1}}, "PBE0-D3(BJ) against ωB97M-V": {"on_each_member's_sign": {"agree": 3, "disagree": 0}, "on_each_pair's_order": {"agree": 3, "disagree": 0}, "mean_difference": 6.83, "mean_absolute_difference_as_percent_of_the_mean_size": 5.3, "mean_absolute_difference_in_changes_between_members_as_percent_of_their_mean_size": 19.5}, "r²SCAN-D4 against ωB97M-V": {"on_each_member's_sign": {"agree": 3, "disagree": 0}, "on_each_pair's_order": {"agree": 2, "disagree": 0, "too_close_to_tell": 1}, "mean_difference": 5.7, "mean_absolute_difference_as_percent_of_the_mean_size": 4.4, "mean_absolute_difference_in_changes_between_members_as_percent_of_their_mean_size": 28.6}, "LC-ωPBE-D3(BJ) against ωB97M-V": {"on_each_member's_sign": {"agree": 3, "disagree": 0}, "on_each_pair's_order": {"agree": 3, "disagree": 0}, "mean_difference": 16.2, "mean_absolute_difference_as_percent_of_the_mean_size": 12.5, "mean_absolute_difference_in_changes_between_members_as_percent_of_their_mean_size": 13.5}, "ωB97M-V in C-PCM against ωB97M-V": {"on_each_member's_sign": {"agree": 3, "disagree": 0}, "on_each_pair's_order": {"agree": 3, "disagree": 0}, "mean_difference": 29.9, "mean_absolute_difference_as_percent_of_the_mean_size": 23.1, "mean_absolute_difference_in_changes_between_members_as_percent_of_their_mean_size": 10.4}}}, {"quantity": "the path's highest free energy above the separate reactants at 25 °C, in kJ/mol", "methods_and_checks": ["Each cluster is a free molecule, whose name gives the bond that breaks after a dash, or as atoms 1 and 2 of its SMILES, and one step's rate isn't a film's etch rate. The functionals' values are def2-TZVPD single points by PySCF 2.15.1, in SMD water unless another continuum is named, on B3LYP-D4's structures, which a learned potential proposed, and with B3LYP-D4's vibrations. Any CCSD(T) is Psi4 1.11's DLPNO, with MP2's correction to the basis limit and ωB97M-V's solvation. The separate reactants are the cluster alone, and the etchant with its waters, each at 1 mol/L but for water, which is pure. Every method's barrier is along the path whose top is the lowest found by ωB97M-V, though it may start from a minimum beside that path, and every method's highest free energy is on that same path, which needn't be the lowest by the other methods. These calculations missed their check against measurements. ωB97M-V's barriers are 13 kJ/mol (17%) off on average for molecules in water, and order 49 of 53 clearly different pairs rightly, but its differences are about as far off as the measured ones are large. Against films' etch rates it's 27 kJ/mol (30%) off for Si, Ge and their compounds, and 44 (54%) too low for metals' oxides. It orders only 24 of 35 clear pairs of films rightly, and wrongly makes nitride faster than silica in dilute HF, and Ge slower than Si in H₂O₂.", "The etchant's parts start together, and the cost of bringing them together from a dilute bath is left out."], "members": [{"member": "SiH(SiH₃)₂–SiH₃", "ωB97M-V": 145.8, "PBE0-D3(BJ)": 154.3, "r²SCAN-D4": 152.4, "LC-ωPBE-D3(BJ)": 162.4, "ωB97M-V in C-PCM": 174.1}, {"member": "SiH(OSiH₃)(SiH₃)–SiH₃", "ωB97M-V": 126.7, "PBE0-D3(BJ)": 129.8, "r²SCAN-D4": 127.7, "LC-ωPBE-D3(BJ)": 140.7, "ωB97M-V in C-PCM": 158.1}, {"member": "SiH(OSiH₃)₂–SiH₃", "ωB97M-V": 116.1, "PBE0-D3(BJ)": 125.0, "r²SCAN-D4": 125.6, "LC-ωPBE-D3(BJ)": 134.1, "ωB97M-V in C-PCM": 146.0}], "agreement": {"margin": 4.0, "all methods": {"on_each_member's_sign": {"agree": 3, "disagree": 0}, "on_each_pair's_order": {"agree": 2, "disagree": 0, "too_close_to_tell": 1}}, "PBE0-D3(BJ) against ωB97M-V": {"on_each_member's_sign": {"agree": 3, "disagree": 0}, "on_each_pair's_order": {"agree": 3, "disagree": 0}, "mean_difference": 6.83, "mean_absolute_difference_as_percent_of_the_mean_size": 5.3, "mean_absolute_difference_in_changes_between_members_as_percent_of_their_mean_size": 19.5}, "r²SCAN-D4 against ωB97M-V": {"on_each_member's_sign": {"agree": 3, "disagree": 0}, "on_each_pair's_order": {"agree": 2, "disagree": 0, "too_close_to_tell": 1}, "mean_difference": 5.7, "mean_absolute_difference_as_percent_of_the_mean_size": 4.4, "mean_absolute_difference_in_changes_between_members_as_percent_of_their_mean_size": 28.6}, "LC-ωPBE-D3(BJ) against ωB97M-V": {"on_each_member's_sign": {"agree": 3, "disagree": 0}, "on_each_pair's_order": {"agree": 3, "disagree": 0}, "mean_difference": 16.2, "mean_absolute_difference_as_percent_of_the_mean_size": 12.5, "mean_absolute_difference_in_changes_between_members_as_percent_of_their_mean_size": 13.5}, "ωB97M-V in C-PCM against ωB97M-V": {"on_each_member's_sign": {"agree": 3, "disagree": 0}, "on_each_pair's_order": {"agree": 3, "disagree": 0}, "mean_difference": 29.9, "mean_absolute_difference_as_percent_of_the_mean_size": 23.1, "mean_absolute_difference_in_changes_between_members_as_percent_of_their_mean_size": 10.4}}}]}